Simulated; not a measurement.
{"material": "F-43m ZnSe(100) on Fm-3m YN(100)", "family": "junctions of semiconductors and insulators", "design": {"substrate": "YN", "film": "ZnSe", "fit": 1}, "method": "One abrupt interface between two stoichiometric slabs in vacuum, at 0 K, with the film strained to the substrate. Each crystal was relaxed beforehand in r²SCAN+rVV10 in VASP. The learned potential PET-MAD ranked its faces and endings, and with D3 chose the arrangement, and but for a ferromagnet set the film's thinning and inner displacements and each slab's far face, which DFT holds as they are. r²SCAN+rVV10 in our DFT code (PAW, 480 eV, dipole correction) relaxed up to 6 Å on each side of the interface, and the same atoms of each slab alone, for up to three pairs of endings. The values are those of the pair with the highest work of separation less what its two cuts cost in the potential. Band edges are those of the unstrained bulk crystals in HSE06, plus any spin–orbit shift from r²SCAN in VASP, lined up by the atoms' potentials in each slab's middle, and followed to the interface along any field there.", "check_against_measurements": {"summary": "The valence offsets were compared with published measurements on 103 pairs, whatever face was measured, and the conduction offsets on 40, many of them derived from measured gaps. They were 0.91 and 0.93 eV off (root mean square). Half of the valence offsets were within 0.38 eV, but 19 missed by over 1 eV, and the worst by 3.9 eV. Sorted afterwards, those with a face that is said to be made neutral by a partly filled plane, or with a warning of a field, did no better than predicting no change, and those with a gap of over 6 eV were about 1.2 eV off. The work and the dipole are unchecked. About a fifth of the library was added after this comparison: most of its magnets, ordered alloys and semimetals, every crystal of over 24 atoms, and those with Pr, Nd or a noble gas.", "properties": {"valence offset": {"bar": "missed, with a mean error in a change of 0.92 eV, against a bar of 0.35 and 1.76 for predicting no change", "least_change_taken_as_resolved": "0.95 eV"}, "conduction offset": {"bar": "missed, with a mean error in a change of 0.70 eV, against a bar of 0.35 and 1.42 for predicting no change", "least_change_taken_as_resolved": "0.95 eV"}}}, "known_limit": "Where a line on other endings gives only their values, their warnings weren't printed. Such an ending may have a field, charge in its bands, next to no gap or rearranged atoms, as about half of those in a test of junctions did. Our DFT code often warns that a k-mesh, which is shifted off Γ, lacks the crystal's symmetry. For 107 bulk crystals with that warning, the HSE06 gaps were within 0.1 eV of VASP's. Its effect on the slabs is untested.", "warnings": ["ZnSe's bare levels, and so the dipole, are those of its partly filled plane, and may be far from a real surface's.", "Nothing tests whether the two crystals would react, or whether this interface could be grown. Other faces, endings or oxygen contents can give very different values."], "substrate": {"formula": "YN", "space_group": "Fm-3m", "lattice_lengths_A": [4.887, 4.887, 4.887], "face": "(100)", "cells_in_the_ending": 1, "outer_planes_before_relaxing": "YN, YN at 2.4 Å", "hse06_gap_eV": 1.06, "spin_orbit_coupling_included": true, "bare_ionisation_energy_eV": 3.98, "bare_electron_affinity_eV": 2.92}, "film": {"formula": "ZnSe", "space_group": "F-43m", "lattice_lengths_A": [5.645, 5.645, 5.645], "face": "(100)", "cells_in_the_ending": 2, "outer_planes_before_relaxing": "Zn, Se₂ at 1.4 Å, Zn₂ at 2.8 Å", "hse06_gap_eV": 2.34, "spin_orbit_coupling_included": true, "bare_ionisation_energy_eV": 5.72, "bare_electron_affinity_eV": 3.38}, "fit": "4 cells of ZnSe(100) on 5 of YN(100), with [01-1] along [01-3], in 59.7 Å² and 156 atoms; the film is strained by −3.2% and −3.2% in the plane and +3.7% along its normal", "values": {"valence_offset_eV": -0.13, "conduction_offset_eV": 1.15, "work_of_separation_J_per_m2": 1.14, "shortest_distance_across_A": 1.98, "interface_dipole_eV": 1.61, "alignment": "between types I and II, as the two valence edges are nearly level"}, "standard_errors": {}, "definitions": {"valence_offset_eV": "The film's valence edge less the substrate's.", "conduction_offset_eV": "The film's conduction edge less the substrate's.", "work_of_separation_J_per_m2": "The energy to part the interface into two relaxed slabs, with the film still strained.", "shortest_distance_across_A": "The shortest distance between an atom of the substrate and one of the film.", "interface_dipole_eV": "How far joining raises the film's levels against the substrate's, from where a common vacuum level puts them."}, "search": ["the learned potential PET-MAD, with D3's dispersion, relaxed 32 placings of 2 pairs of endings, and has a work of separation of 1.23 J/m² for this one", "YN ends, before relaxing and in one cell of its face, in YN, YN at 2.4 Å", "ZnSe(100) is made neutral by a partly filled outer plane, and ends, before relaxing and in 2 cells of its face, in Zn, Se₂ at 1.4 Å, Zn₂ at 2.8 Å"], "other_endings": ["in the same DFT with ZnSe ending in Se, Zn₂ at 1.4 Å, Se₂ at 2.8 Å, which ranks 1.06 J/m² behind: valence offset −2.16 eV, conduction offset −0.89 eV, dipole +1.07 eV and work of separation 0.35 J/m²"], "bonding": "shortest distance across 1.98 Å (Zn–N, the film's atom first); contacts within 1.17 times their covalent radii and 0.7 Å of both atoms' shortest: Zn–N 3.4 per nm² at 1.98 Å, Se–Y 10.1 per nm² at 3.01–3.53 Å", "structure": {"cell_A": [[3.455, 6.911, 0.0], [-6.911, 3.455, 0.0], [0.0, 0.0, 56.0]], "symbols": "Y N Y N Y N Y N Y N Y N Y N Y N Y N Y N Y N Y N Y N Y N Y N Y N Y N Y N Y N Y N Y N Y N Y N Y N Y N Y N Y N Y N Y N Y N Y N Y N Y N Y N Y N Y N Y N Y N Y N Y N Y N Y N Y N Y N Y N Y N Y N Y N Y N Y N Zn Se Se Zn Zn Se Se Zn Zn Se Se Zn Zn Se Se Zn Zn Se Se Zn Zn Se Se Zn Zn Se Se Zn Zn Se Se Zn Zn Se Se Zn Zn Se Se Zn Zn Se Se Zn Zn Se Se Zn Zn Se Se Zn Zn Se Se Zn", "substrate_atoms": 100, "positions_from_the_learned_potential_A": [[-1.73, 5.18, 6.68], [-0.0, 6.91, 6.72], [-3.45, 3.46, 9.06], [-1.73, 5.18, 9.04], [-1.73, 5.18, 11.52], [-0.0, 3.46, 11.52], [-0.0, 6.91, 13.96], [-1.73, 5.18, 13.96], [-1.73, 5.18, 16.4], [-3.46, 6.91, 16.4], [-3.46, 3.46, 18.84], [-1.73, 5.18, 18.84], [-1.73, 5.18, 21.29], [-0.0, 3.46, 21.29], [-3.46, 3.46, 23.73], [-1.73, 5.18, 23.73], [-1.71, 5.19, 26.16], [-3.47, 6.94, 26.21], [-3.39, 3.5, 28.56], [-1.78, 5.17, 28.42], [-1.73, 8.64, 6.68], [-3.46, 3.45, 6.72], [-3.45, 6.91, 9.06], [-1.73, 8.64, 9.04], [-1.73, 8.64, 11.52], [-0.0, 6.91, 11.52], [-3.46, 3.46, 13.96], [-1.73, 8.64, 13.96], [-1.73, 8.64, 16.4], [-3.46, 10.37, 16.4], [-3.46, 6.91, 18.84], [-1.73, 8.64, 18.84], [-1.73, 8.64, 21.29], [-0.0, 6.91, 21.29], [-3.46, 6.91, 23.73], [-1.73, 8.64, 23.73], [-1.74, 8.64, 26.21], [-3.45, 10.34, 26.21], [-3.46, 6.82, 28.62], [-1.72, 8.61, 28.67], [-5.18, 5.18, 6.68], [-3.46, 6.91, 6.72], [-6.91, 3.46, 9.06], [-5.19, 5.18, 9.04], [-5.18, 5.18, 11.52], [-3.46, 3.46, 11.52], [-3.46, 6.91, 13.96], [-5.18, 5.18, 13.96], [-5.18, 5.18, 16.4], [-0.0, 3.46, 16.4], [0.0, 0.0, 18.84], [-5.18, 5.18, 18.84], [-5.18, 5.18, 21.29], [-3.46, 3.46, 21.29], [0.0, 0.0, 23.73], [-5.18, 5.18, 23.73], [-5.18, 5.18, 26.17], [0.02, 3.48, 26.2], [0.01, 0.09, 28.63], [-5.19, 5.18, 28.47], [1.73, 5.18, 6.68], [3.45, 6.91, 6.72], [0.0, 3.46, 9.06], [1.72, 5.18, 9.04], [1.73, 5.18, 11.52], [-3.46, 6.91, 11.52], [-3.46, 10.37, 13.96], [1.73, 5.18, 13.96], [1.73, 5.18, 16.4], [-0.0, 6.91, 16.4], [-0.0, 3.46, 18.84], [1.73, 5.18, 18.84], [1.73, 5.18, 21.29], [-3.46, 6.91, 21.29], [-0.0, 3.46, 23.73], [1.73, 5.18, 23.73], [1.74, 5.18, 26.21], [-0.0, 6.91, 26.25], [-0.07, 3.41, 28.57], [1.71, 5.21, 28.69], [-1.73, 1.73, 6.68], [-0.0, 3.45, 6.72], [0.0, 6.91, 9.06], [-1.73, 1.73, 9.04], [-1.73, 1.73, 11.52], [3.46, 6.91, 11.52], [-0.0, 3.46, 13.96], [-1.73, 1.73, 13.96], [-1.73, 1.73, 16.4], [-3.46, 3.46, 16.4], [-0.0, 6.91, 18.84], [-1.73, 1.73, 18.84], [-1.73, 1.73, 21.29], [3.46, 6.91, 21.29], [-0.0, 6.91, 23.73], [-1.73, 1.73, 23.73], [-1.74, 1.71, 26.16], [-3.48, 3.44, 26.21], [0.0, 6.91, 28.66], [-1.67, 1.75, 28.43], [-1.71, 3.38, 49.32], [-0.72, 5.37, 49.16], [-4.44, 6.58, 49.16], [-0.85, 0.79, 47.65], [0.87, 4.24, 47.65], [-0.0, 2.52, 46.17], [1.75, 5.96, 46.17], [-1.72, 3.38, 44.71], [-5.17, 5.11, 44.71], [-0.85, 5.11, 43.25], [-4.31, 6.84, 43.25], [-0.85, 0.79, 41.79], [0.87, 4.24, 41.79], [0.01, 2.52, 40.32], [1.74, 5.97, 40.32], [-3.44, 8.56, 38.86], [0.01, 6.84, 38.86], [-0.85, 5.11, 37.4], [-4.31, 6.84, 37.4], [-0.84, 0.81, 35.94], [0.85, 4.21, 35.95], [-0.01, 2.53, 34.42], [1.71, 5.98, 34.55], [-3.43, 8.59, 33.17], [-0.01, 6.82, 33.07], [-0.67, 5.09, 31.46], [-3.88, 6.75, 31.59], [1.58, 4.92, 30.63], [-3.44, 8.56, 49.32], [-5.9, 3.64, 49.16], [-2.71, 1.39, 49.16], [-2.58, 5.97, 47.65], [-4.31, 2.51, 47.65], [-1.73, 7.7, 46.17], [-3.43, 4.24, 46.17], [-3.44, 8.56, 44.71], [0.01, 6.84, 44.71], [-6.04, 3.38, 43.25], [-2.58, 1.65, 43.25], [-2.58, 5.97, 41.79], [-4.31, 2.52, 41.79], [-1.72, 7.7, 40.32], [-3.44, 4.24, 40.32], [-1.72, 3.38, 38.86], [-5.17, 5.11, 38.86], [-6.04, 3.38, 37.4], [-2.58, 1.65, 37.4], [-2.6, 5.94, 35.94], [-4.28, 2.55, 35.95], [-1.7, 7.7, 34.55], [-3.42, 4.23, 34.41], [-1.71, 3.35, 32.87], [-5.15, 5.14, 32.98], [-6.46, 3.55, 31.61], [-2.81, 1.62, 31.46], [-1.58, 8.84, 30.63]], "relaxed_positions_A": [[-1.73, 5.18, 6.68], [-0.0, 6.91, 6.72], [-3.45, 3.46, 9.06], [-1.73, 5.18, 9.04], [-1.73, 5.18, 11.52], [0.0, 3.46, 11.52], [0.0, 6.91, 13.96], [-1.73, 5.18, 13.96], [-1.73, 5.18, 16.4], [-3.46, 6.91, 16.4], [-3.46, 3.46, 18.84], [-1.73, 5.18, 18.84], [-1.73, 5.18, 21.29], [0.0, 3.46, 21.29], [-3.46, 3.46, 23.73], [-1.73, 5.18, 23.73], [-1.71, 5.2, 26.15], [-3.46, 6.94, 26.2], [-3.39, 3.5, 28.55], [-1.78, 5.16, 28.41], [-1.73, 8.64, 6.68], [-3.46, 3.45, 6.72], [-3.45, 6.91, 9.06], [-1.73, 8.64, 9.04], [-1.73, 8.64, 11.52], [0.0, 6.91, 11.52], [-3.46, 3.46, 13.96], [-1.73, 8.64, 13.96], [-1.73, 8.64, 16.4], [-3.46, 10.37, 16.4], [-3.46, 6.91, 18.84], [-1.73, 8.64, 18.84], [-1.73, 8.64, 21.29], [0.0, 6.91, 21.29], [-3.46, 6.91, 23.73], [-1.73, 8.64, 23.73], [-1.74, 8.64, 26.2], [-3.45, 10.33, 26.2], [-3.46, 6.81, 28.62], [-1.72, 8.6, 28.67], [-5.18, 5.18, 6.68], [-3.46, 6.91, 6.72], [-6.91, 3.46, 9.06], [-5.19, 5.18, 9.04], [-5.18, 5.18, 11.52], [-3.46, 3.46, 11.52], [-3.46, 6.91, 13.96], [-5.18, 5.18, 13.96], [-5.18, 5.18, 16.4], [0.0, 3.46, 16.4], [0.0, 0.0, 18.84], [-5.18, 5.18, 18.84], [-5.18, 5.18, 21.29], [-3.46, 3.46, 21.29], [0.0, 0.0, 23.73], [-5.18, 5.18, 23.73], [-5.18, 5.18, 26.16], [0.02, 3.48, 26.18], [0.01, 0.1, 28.63], [-5.19, 5.18, 28.46], [1.73, 5.18, 6.68], [3.45, 6.91, 6.72], [0.0, 3.46, 9.06], [1.72, 5.18, 9.04], [1.73, 5.18, 11.52], [-3.46, 6.91, 11.52], [-3.46, 10.37, 13.96], [1.73, 5.18, 13.96], [1.73, 5.18, 16.4], [0.0, 6.91, 16.4], [0.0, 3.46, 18.84], [1.73, 5.18, 18.84], [1.73, 5.18, 21.29], [-3.46, 6.91, 21.29], [0.0, 3.46, 23.73], [1.73, 5.18, 23.73], [1.74, 5.18, 26.2], [0.0, 6.91, 26.23], [-0.07, 3.41, 28.56], [1.72, 5.22, 28.68], [-1.73, 1.73, 6.68], [-0.0, 3.45, 6.72], [0.0, 6.91, 9.06], [-1.73, 1.73, 9.04], [-1.73, 1.73, 11.52], [3.46, 6.91, 11.52], [0.0, 3.46, 13.96], [-1.73, 1.73, 13.96], [-1.73, 1.73, 16.4], [-3.46, 3.46, 16.4], [0.0, 6.91, 18.84], [-1.73, 1.73, 18.84], [-1.73, 1.73, 21.29], [3.46, 6.91, 21.29], [0.0, 6.91, 23.73], [-1.73, 1.73, 23.73], [-1.74, 1.71, 26.15], [-3.47, 3.43, 26.19], [0.0, 6.91, 28.65], [-1.67, 1.75, 28.41], [-1.72, 3.39, 49.35], [-0.72, 5.37, 49.2], [-4.44, 6.58, 49.2], [-0.85, 0.79, 47.69], [0.87, 4.25, 47.69], [-0.0, 2.53, 46.21], [1.75, 5.97, 46.21], [-1.72, 3.38, 44.75], [-5.17, 5.11, 44.75], [-0.85, 5.11, 43.28], [-4.31, 6.84, 43.28], [-0.85, 0.79, 41.82], [0.87, 4.25, 41.82], [0.01, 2.52, 40.36], [1.74, 5.98, 40.36], [-3.45, 8.57, 38.89], [0.01, 6.84, 38.89], [-0.85, 5.11, 37.43], [-4.31, 6.84, 37.43], [-0.84, 0.82, 35.96], [0.85, 4.22, 35.97], [-0.0, 2.53, 34.44], [1.71, 5.98, 34.57], [-3.44, 8.59, 33.18], [-0.01, 6.82, 33.09], [-0.68, 5.11, 31.48], [-3.88, 6.76, 31.6], [1.57, 4.93, 30.63], [-3.44, 8.57, 49.35], [-5.91, 3.64, 49.2], [-2.71, 1.4, 49.2], [-2.58, 5.97, 47.69], [-4.31, 2.52, 47.69], [-1.73, 7.71, 46.21], [-3.43, 4.24, 46.21], [-3.45, 8.57, 44.75], [0.01, 6.84, 44.75], [-6.04, 3.38, 43.28], [-2.58, 1.66, 43.28], [-2.58, 5.98, 41.82], [-4.31, 2.52, 41.82], [-1.72, 7.7, 40.36], [-3.45, 4.25, 40.36], [-1.72, 3.38, 38.89], [-5.17, 5.11, 38.89], [-6.04, 3.38, 37.43], [-2.58, 1.66, 37.43], [-2.6, 5.94, 35.96], [-4.28, 2.56, 35.97], [-1.7, 7.7, 34.57], [-3.42, 4.23, 34.43], [-1.71, 3.36, 32.89], [-5.16, 5.14, 32.98], [-6.46, 3.54, 31.62], [-2.79, 1.62, 31.48], [-1.57, 8.83, 30.63]], "largest_force_eV_per_A": 0.02}, "run_times": ["structure search with the learned potential PET-MAD and D3 (156 atoms): 156 s on 16 vCPUs (Intel Xeon).", "r²SCAN+rVV10 potentials and edges of a bulk crystal in our DFT code, 2 runs (2 atoms): 4 to 5 s each on 16 vCPUs (AMD EPYC, Intel Xeon).", "HSE06 band edges of a bulk crystal in our DFT code, 2 runs (2 atoms): 5 to 6 s each on 16 vCPUs (AMD EPYC).", "r²SCAN+rVV10 relaxation of a slab in our DFT code, 5 runs (56 to 156 atoms): 51 to 800 s each on 16 vCPUs (AMD EPYC, Intel Xeon).", "r²SCAN+rVV10 single point of a slab in our DFT code, 5 runs (56 to 156 atoms): 62 to 678 s each on 16 vCPUs (AMD EPYC)."]}